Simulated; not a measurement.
{"material": "Pm-3m TmIn₃(110) on P2₁/c Sr₂B₂O₅(001)", "family": "metals on semiconductors and insulators", "design": {"substrate": "Sr2B2O5", "film": "TmIn3", "fit": 1}, "method": "One abrupt interface between two stoichiometric slabs in vacuum, at 0 K, with the film strained to the substrate. Indices are on the axes of each space group's standard setting. Each crystal was relaxed beforehand in r²SCAN+rVV10 in VASP. The learned potential PET-MAD ranked its faces and endings, and with D3 chose the arrangement, and but for magnetic metals and some other magnets set the film's thinning and inner displacements and each slab's far face, which DFT holds as they are. r²SCAN+rVV10 in our DFT code (PAW, 480 eV, dipole correction) relaxed up to 6 Å on each side of the interface, and the same atoms of each slab alone, for up to three pairs of endings. The values are those of the pair with the highest work of separation less the cost of its two cuts, which is the potential's less what the bare slabs gain in DFT. Band edges are those of the unstrained bulk crystals in HSE06, plus any spin–orbit shift from r²SCAN in VASP, lined up by the atoms' potentials in each slab's middle, and followed to the interface along any field there.", "check_against_measurements": {"summary": "The barriers were compared with published measurements on 249 pairs, whatever face was measured and with a pair's two barriers related by its measured gap, and were 0.45 eV off for electrons and 0.53 for holes (root mean square), with the largest misses on wide gaps. Their differences between two substrates under one metal beat predicting none, though for electrons only narrowly without the gaps of over 5 eV, but those between two metals on one substrate didn't: they were 0.44 eV off against 0.38, though 70% of those measured at 0.2 eV or more had the right sign. The works were compared with those of 62 pairs, mostly from liquid drops on ceramics or glass and then raised by 28% (the median by which the solid metals' calculated surface energies exceed their liquids' measured surface tensions), and were 0.76 J/m² too high on average, most of all on nitrides, SiC and diamond, and their differences were worse than predicting none (1.04 against 0.54 J/m²). The dipole is unchecked. Where two metals' barriers were calculated to differ by 0.65 eV or more, the measured difference was typically a third of that, so a ranking of metals is the calculation's, and may not hold in real contacts. The 25 electron barriers that were calculated at 0.6 eV or less, with 1.5 eV or more for holes, were 0.5 eV too low on average. About a fifth of the library was added after this comparison: most of its magnets, ordered alloys and semimetals, every crystal of over 24 atoms, and those with Pr, Nd or a noble gas. Eleven electron barriers with those metals, seven of them Cr's, were then 0.77 eV off, or 0.43 without Cr on BN, which was 2.2 eV too low. Three more were stopped unfinished.", "properties": {"electron barrier": {"bar": "missed, with an error in a change of substrate of 0.63 eV, against a bar of 0.40 and 1.31 for predicting no change", "least_change_taken_as_resolved": "0.65 eV"}, "hole barrier": {"bar": "missed, with an error in a change of substrate of 0.80 eV, against a bar of 0.40 and 1.71 for predicting no change", "least_change_taken_as_resolved": "0.8 eV"}}, "failed": {"a barrier's change between two metals on one substrate": "an error of 0.44 eV, against a bar of 0.40 and 0.38 for predicting no change", "work of separation": "an error in a change of 1.04 J/m², against a bar of 0.45 and 0.54 for predicting no change"}}, "known_limit": "Against measurements of liquid metals on crystals with a gap, this method's works of separation did worse than predicting no change. They are those of ideal, clean faces, and can be many times the measured ones, above all on diamond, SiC and nitrides. Where our DFT code holds a lanthanide's 4f shell in the core, it uses pslibrary's PAW files with an added f projector. That projector was set by agreement with VASP, so a repeat in VASP isn't wholly independent.", "warnings": ["The 4f electrons of Tm are held in the core, as for a trivalent atom, by pslibrary's PAW files with an added f projector that was set by agreement with VASP.", "Only those faces of Sr₂B₂O₅ that have small cells were tried, so it may have one of lower energy.", "Nothing tests how far the two crystals would react in time, or whether this interface could be grown. Other faces, endings or oxygen contents can give very different values."], "substrate": {"formula": "Sr2B2O5", "space_group": "P2_1/c", "lattice_lengths_A": [7.723, 5.335, 11.824], "face": "(001)", "cells_in_the_ending": 1, "outer_planes_before_relaxing": "SrO₂, SrO at 0.4 Å, B₂O at 1.0 Å, O₂ at 2.0 Å", "on_the_relaxed_bare_face": "each element's outermost atom lies at a depth of 0.0 Å for O, 0.3 Å for Sr and 0.9 Å for B", "hse06_gap_eV": 6.17, "r2scan_rvv10_gap_without_spin_orbit_coupling_eV": 4.93, "spin_orbit_coupling_included": true, "bare_ionisation_energy_eV": 6.19, "bare_electron_affinity_eV": 0.02}, "film": {"formula": "TmIn3", "space_group": "Pm-3m", "lattice_lengths_A": [4.554, 4.554, 4.554], "face": "(110)", "cells_in_the_ending": 1, "outer_planes_before_relaxing": "TmIn, In₂ at 1.6 Å", "on_the_relaxed_bare_face": "each element's outermost atom lies at a depth of 0.0 Å for In and 0.3 Å for Tm", "note": "The lattice lengths are the unstrained crystal's, and the bare levels the strained film's.", "bare_work_function_eV": 3.48}, "fit": "3 cells of TmIn₃(110) on 2 of Sr₂B₂O₅(001), with [1-11] along [100], in 82.4 Å² and 192 atoms; the film is strained by −2.1% and −4.3% in the plane and +3.1% along its normal", "values": {"electron_barrier_eV": 0.8, "hole_barrier_eV": 5.36, "work_of_separation_J_per_m2": 0.95, "shortest_distance_across_A": 2.19, "interface_dipole_eV": 2.66}, "standard_errors": {}, "definitions": {"electron_barrier_eV": "The substrate's conduction edge less the Fermi level.", "hole_barrier_eV": "The Fermi level less the substrate's valence edge.", "work_of_separation_J_per_m2": "The energy to part the interface into two relaxed slabs, with the film still strained.", "shortest_distance_across_A": "The shortest distance between an atom of the substrate and one of the film.", "interface_dipole_eV": "How far joining raises the film's levels against the substrate's, from where a common vacuum level puts them."}, "search": ["the learned potential PET-MAD, with D3's dispersion, relaxed 32 placings of 2 pairs of endings, and has a work of separation of 1.14 J/m² for this one", "Sr₂B₂O₅ ends, before relaxing and in one cell of its face, in SrO₂, SrO at 0.4 Å, B₂O at 1.0 Å, O₂ at 2.0 Å", "TmIn₃ ends, before relaxing and in one cell of its face, in TmIn, In₂ at 1.6 Å", "the potential has no spin, and was given Y in place of Tm"], "other_endings": ["in the same DFT with TmIn₃ ending in In₂, TmIn at 1.6 Å, which ranks 0.39 J/m² behind: electron barrier 2.20 eV, hole barrier 3.97 eV, dipole +1.84 eV and work of separation 0.56 J/m², with a bare work function of 4.06 eV for TmIn₃ and In–O nearest across (its joined cell's furthest atom, of O, moved 0.56 Å)"], "bonding": "shortest distance across 2.19 Å (Tm–O, the film's atom first); contacts within 1.17 times their covalent radii and 0.7 Å of both atoms' shortest: Tm–O 6.1 per nm² at 2.19–2.48 Å, Tm–B 1.2 per nm² at 2.72 Å, In–Sr 7.3 per nm² at 3.22–3.90 Å", "structure": {"cell_A": [[0.0, 7.723, 0.0], [-10.671, 0.0, 0.0], [0.0, 0.0, 50.4]], "symbols": "O Sr O O Sr B B O O O O B B Sr O O Sr O O Sr O O Sr B B O O O O B B Sr O O Sr O O Sr O O Sr B B O O O O B B Sr O O Sr O O Sr O O Sr B B O O O O B B Sr O O Sr O O Sr O O Sr B B O O O O B B Sr O O Sr O O Sr O O Sr B B O O O O B B Sr O O Sr O O Sr O O Sr B B O O O O B B Sr O O Sr O O Sr O O Sr B B O O O O B B Sr O O Sr O In In Tm In In In Tm In In In Tm In In In Tm In In In Tm In In In Tm In In In Tm In In In Tm In In In Tm In In In Tm In In In Tm In In In Tm In", "substrate_atoms": 144, "positions_from_the_learned_potential_A": [[-0.68, 6.99, 7.31], [-2.24, 1.36, 7.57], [-0.9, 3.32, 7.77], [-3.83, 3.15, 7.59], [-2.42, 5.23, 7.83], [-4.98, 3.57, 8.16], [-5.2, 7.44, 8.28], [-3.84, 7.33, 8.4], [-0.61, 0.46, 9.29], [-4.73, 4.43, 9.31], [-1.56, 5.24, 10.14], [-0.2, 5.14, 10.26], [-0.39, 1.27, 10.43], [-2.93, 7.31, 10.86], [-1.54, 1.73, 10.99], [-4.52, 1.46, 11.0], [-3.14, 3.53, 11.2], [-4.8, 5.65, 11.29], [-2.16, 7.28, 13.21], [-0.48, 1.72, 13.3], [-1.85, 3.8, 13.46], [-4.2, 3.5, 13.54], [-0.24, 5.65, 13.64], [-3.04, 3.96, 14.08], [-2.92, 0.1, 14.21], [-4.26, 0.01, 14.35], [-2.12, 0.87, 15.13], [-3.22, 4.72, 15.26], [-1.07, 5.58, 16.05], [-2.42, 5.49, 16.18], [-2.3, 1.63, 16.32], [-5.09, 7.67, 16.75], [-1.13, 2.08, 16.86], [-3.49, 1.79, 16.93], [-4.85, 3.87, 17.09], [-3.18, 6.03, 17.18], [-0.51, 7.64, 19.11], [-2.19, 2.08, 19.21], [-0.82, 4.15, 19.36], [-3.8, 3.86, 19.44], [-2.43, 6.0, 19.54], [-4.96, 4.31, 19.98], [-5.09, 0.46, 20.11], [-3.74, 0.37, 20.25], [-0.55, 1.22, 21.03], [-4.78, 5.08, 21.16], [-1.6, 5.93, 21.95], [-0.25, 5.84, 22.09], [-0.37, 1.99, 22.22], [-2.91, 0.3, 22.65], [-1.54, 2.44, 22.76], [-4.52, 2.15, 22.83], [-3.15, 4.23, 22.99], [-4.83, 6.38, 23.08], [-2.21, 0.29, 25.07], [-0.52, 2.39, 25.03], [-1.85, 4.58, 25.27], [-4.21, 4.32, 25.66], [-0.22, 6.45, 25.38], [-2.96, 4.78, 26.0], [-3.05, 0.87, 25.97], [-4.37, 0.62, 26.15], [-2.43, 1.93, 26.72], [-2.97, 5.53, 27.22], [-0.84, 6.44, 27.84], [-2.18, 6.46, 27.99], [-2.42, 1.99, 28.12], [-5.33, 0.41, 28.62], [-1.22, 1.9, 28.75], [-3.55, 2.17, 28.86], [-4.78, 4.31, 28.28], [-2.89, 7.25, 28.83], [-6.02, 6.99, 7.31], [-7.57, 1.36, 7.57], [-6.23, 3.32, 7.77], [-9.16, 3.15, 7.59], [-7.76, 5.23, 7.83], [-10.31, 3.57, 8.16], [-10.53, 7.44, 8.28], [-9.18, 7.33, 8.4], [-5.95, 0.46, 9.29], [-10.07, 4.43, 9.31], [-6.89, 5.24, 10.14], [-5.54, 5.14, 10.26], [-5.73, 1.27, 10.43], [-8.26, 7.31, 10.86], [-6.88, 1.73, 10.99], [-9.85, 1.46, 11.0], [-8.48, 3.53, 11.2], [-10.13, 5.65, 11.29], [-7.5, 7.28, 13.21], [-5.82, 1.72, 13.3], [-7.18, 3.8, 13.46], [-9.54, 3.5, 13.54], [-5.58, 5.65, 13.64], [-8.37, 3.96, 14.08], [-8.25, 0.1, 14.21], [-9.6, 0.01, 14.35], [-7.45, 0.87, 15.13], [-8.56, 4.72, 15.26], [-6.41, 5.58, 16.05], [-7.76, 5.49, 16.18], [-7.63, 1.63, 16.32], [-10.43, 7.67, 16.75], [-6.47, 2.08, 16.86], [-8.82, 1.79, 16.93], [-10.19, 3.87, 17.09], [-8.51, 6.03, 17.18], [-5.84, 7.64, 19.11], [-7.52, 2.08, 19.21], [-6.15, 4.15, 19.36], [-9.13, 3.86, 19.44], [-7.76, 6.0, 19.54], [-10.3, 4.31, 19.98], [-10.42, 0.46, 20.11], [-9.08, 0.37, 20.25], [-5.89, 1.22, 21.03], [-10.12, 5.08, 21.16], [-6.93, 5.93, 21.95], [-5.58, 5.84, 22.09], [-5.71, 1.99, 22.22], [-8.24, 0.3, 22.65], [-6.87, 2.44, 22.76], [-9.85, 2.15, 22.83], [-8.48, 4.23, 22.99], [-10.16, 6.38, 23.08], [-7.43, 0.41, 25.06], [-5.79, 2.42, 25.04], [-7.24, 4.41, 25.33], [-9.62, 4.19, 25.31], [-5.72, 6.37, 25.35], [-8.46, 4.63, 25.86], [-8.16, 0.85, 26.11], [-9.5, 0.76, 26.24], [-7.31, 1.44, 27.16], [-8.69, 5.46, 26.98], [-6.56, 6.04, 27.94], [-7.88, 5.79, 28.11], [-7.6, 2.36, 28.24], [-9.92, 0.49, 28.68], [-6.48, 2.75, 28.96], [-8.85, 2.71, 28.46], [-10.6, 4.2, 28.29], [-8.66, 5.88, 29.24], [-10.48, 0.68, 43.09], [-8.64, 3.35, 43.09], [-7.78, 0.73, 41.29], [-9.56, 5.88, 41.54], [-8.64, 3.33, 39.73], [-10.47, 0.7, 39.73], [-9.56, 5.88, 38.0], [-7.78, 0.73, 38.0], [-10.46, 0.74, 36.32], [-8.66, 3.31, 36.31], [-7.78, 0.71, 34.72], [-9.6, 5.92, 34.64], [-8.73, 3.23, 33.01], [-10.55, 0.78, 32.66], [-9.36, 5.8, 31.34], [-7.76, 0.66, 31.48], [-3.37, 3.25, 43.09], [-1.52, 5.93, 43.09], [-0.67, 3.3, 41.29], [-2.44, 0.73, 41.54], [-1.53, 5.91, 39.73], [-3.36, 3.27, 39.73], [-2.44, 0.73, 38.0], [-0.66, 3.31, 38.0], [-3.34, 3.29, 36.33], [-1.55, 5.91, 36.33], [-0.69, 3.33, 34.74], [-2.45, 0.74, 34.58], [-1.64, 6.03, 32.81], [-3.34, 3.26, 32.85], [-2.46, 0.91, 30.57], [-0.72, 3.51, 31.47], [-6.93, 5.83, 43.09], [-5.08, 0.78, 43.09], [-4.22, 5.87, 41.29], [-6.0, 3.3, 41.54], [-5.08, 0.76, 39.73], [-6.92, 5.85, 39.73], [-6.0, 3.31, 38.0], [-4.22, 5.88, 38.0], [-6.9, 5.86, 36.31], [-5.1, 0.72, 36.32], [-4.2, 5.86, 34.74], [-5.97, 3.25, 34.63], [-5.0, 0.66, 32.68], [-6.83, 5.86, 33.05], [-6.2, 3.25, 31.25], [-4.29, 5.76, 31.35]], "relaxed_positions_A": [[-0.68, 6.99, 7.31], [-2.24, 1.36, 7.57], [-0.9, 3.32, 7.77], [-3.83, 3.15, 7.59], [-2.42, 5.23, 7.83], [-4.98, 3.57, 8.16], [-5.2, 7.44, 8.28], [-3.84, 7.33, 8.4], [-0.61, 0.46, 9.29], [-4.73, 4.43, 9.31], [-1.56, 5.24, 10.14], [-0.2, 5.14, 10.26], [-0.39, 1.27, 10.43], [-2.93, 7.31, 10.86], [-1.54, 1.73, 10.99], [-4.52, 1.46, 11.0], [-3.14, 3.53, 11.2], [-4.8, 5.65, 11.29], [-2.16, 7.28, 13.21], [-0.48, 1.72, 13.3], [-1.85, 3.8, 13.46], [-4.2, 3.5, 13.54], [-0.24, 5.65, 13.64], [-3.04, 3.96, 14.08], [-2.92, 0.1, 14.21], [-4.26, 0.01, 14.35], [-2.12, 0.87, 15.13], [-3.22, 4.72, 15.26], [-1.07, 5.58, 16.05], [-2.42, 5.49, 16.18], [-2.3, 1.63, 16.32], [-5.09, 7.67, 16.75], [-1.13, 2.08, 16.86], [-3.49, 1.79, 16.93], [-4.85, 3.87, 17.09], [-3.18, 6.03, 17.18], [-0.51, 7.64, 19.11], [-2.19, 2.08, 19.21], [-0.82, 4.15, 19.36], [-3.8, 3.86, 19.44], [-2.43, 6.0, 19.54], [-4.96, 4.31, 19.98], [-5.09, 0.46, 20.11], [-3.74, 0.37, 20.25], [-0.55, 1.22, 21.03], [-4.78, 5.08, 21.16], [-1.6, 5.93, 21.95], [-0.25, 5.84, 22.09], [-0.37, 1.99, 22.22], [-2.91, 0.3, 22.65], [-1.54, 2.44, 22.76], [-4.52, 2.15, 22.83], [-3.15, 4.23, 22.99], [-4.83, 6.38, 23.08], [-2.18, 0.29, 25.01], [-0.51, 2.38, 25.11], [-1.86, 4.58, 25.24], [-4.21, 4.3, 25.58], [-0.2, 6.42, 25.43], [-2.99, 4.79, 25.95], [-3.04, 0.85, 25.91], [-4.36, 0.58, 26.06], [-2.45, 1.89, 26.69], [-3.04, 5.59, 27.14], [-0.87, 6.42, 27.79], [-2.21, 6.5, 27.94], [-2.45, 1.95, 28.1], [-5.37, 0.37, 28.72], [-1.24, 1.91, 28.71], [-3.58, 2.15, 28.83], [-4.73, 4.3, 28.37], [-2.89, 7.32, 28.75], [-6.02, 6.99, 7.31], [-7.57, 1.36, 7.57], [-6.23, 3.32, 7.77], [-9.16, 3.15, 7.59], [-7.76, 5.23, 7.83], [-10.31, 3.57, 8.16], [-10.53, 7.44, 8.28], [-9.18, 7.33, 8.4], [-5.95, 0.46, 9.29], [-10.07, 4.43, 9.31], [-6.89, 5.24, 10.14], [-5.54, 5.14, 10.26], [-5.73, 1.27, 10.43], [-8.26, 7.31, 10.86], [-6.88, 1.73, 10.99], [-9.85, 1.46, 11.0], [-8.48, 3.53, 11.2], [-10.13, 5.65, 11.29], [-7.5, 7.28, 13.21], [-5.82, 1.72, 13.3], [-7.18, 3.8, 13.46], [-9.54, 3.5, 13.54], [-5.58, 5.65, 13.64], [-8.37, 3.96, 14.08], [-8.25, 0.1, 14.21], [-9.6, 0.01, 14.35], [-7.45, 0.87, 15.13], [-8.56, 4.72, 15.26], [-6.41, 5.58, 16.05], [-7.76, 5.49, 16.18], [-7.63, 1.63, 16.32], [-10.43, 7.67, 16.75], [-6.47, 2.08, 16.86], [-8.82, 1.79, 16.93], [-10.19, 3.87, 17.09], [-8.51, 6.03, 17.18], [-5.84, 7.64, 19.11], [-7.52, 2.08, 19.21], [-6.15, 4.15, 19.36], [-9.13, 3.86, 19.44], [-7.76, 6.0, 19.54], [-10.3, 4.31, 19.98], [-10.42, 0.46, 20.11], [-9.08, 0.37, 20.25], [-5.89, 1.22, 21.03], [-10.12, 5.08, 21.16], [-6.93, 5.93, 21.95], [-5.58, 5.84, 22.09], [-5.71, 1.99, 22.22], [-8.24, 0.3, 22.65], [-6.87, 2.44, 22.76], [-9.85, 2.15, 22.83], [-8.48, 4.23, 22.99], [-10.16, 6.38, 23.08], [-7.44, 0.39, 25.03], [-5.8, 2.4, 25.11], [-7.25, 4.4, 25.29], [-9.62, 4.19, 25.22], [-5.72, 6.34, 25.44], [-8.48, 4.6, 25.83], [-8.16, 0.83, 26.11], [-9.5, 0.75, 26.23], [-7.29, 1.42, 27.13], [-8.72, 5.41, 26.96], [-6.59, 6.0, 27.91], [-7.91, 5.75, 28.1], [-7.61, 2.37, 28.21], [-9.96, 0.49, 28.75], [-6.51, 2.79, 28.93], [-8.88, 2.69, 28.36], [-10.63, 4.19, 28.4], [-8.7, 5.84, 29.21], [-10.48, 0.66, 42.9], [-8.63, 3.33, 42.9], [-7.77, 0.7, 41.1], [-9.55, 5.86, 41.35], [-8.64, 3.31, 39.55], [-10.47, 0.68, 39.54], [-9.55, 5.86, 37.81], [-7.77, 0.71, 37.81], [-10.47, 0.7, 36.16], [-8.65, 3.29, 36.16], [-7.78, 0.7, 34.59], [-9.59, 5.89, 34.51], [-8.71, 3.21, 32.92], [-10.52, 0.72, 32.6], [-9.31, 5.77, 31.32], [-7.75, 0.65, 31.39], [-3.36, 3.23, 42.9], [-1.52, 5.91, 42.9], [-0.66, 3.28, 41.1], [-2.44, 0.71, 41.35], [-1.52, 5.89, 39.55], [-3.35, 3.25, 39.54], [-2.44, 0.71, 37.81], [-0.66, 3.28, 37.81], [-3.34, 3.26, 36.14], [-1.54, 5.89, 36.14], [-0.68, 3.29, 34.61], [-2.43, 0.72, 34.4], [-1.62, 5.98, 32.66], [-3.34, 3.29, 32.73], [-2.48, 0.93, 30.62], [-0.66, 3.44, 31.45], [-6.92, 5.81, 42.9], [-5.07, 0.76, 42.9], [-4.22, 5.85, 41.1], [-6.0, 3.28, 41.35], [-5.08, 0.74, 39.55], [-6.91, 5.83, 39.54], [-5.99, 3.28, 37.81], [-4.22, 5.86, 37.81], [-6.89, 5.84, 36.16], [-5.07, 0.73, 36.15], [-4.19, 5.86, 34.6], [-5.97, 3.25, 34.51], [-5.02, 0.69, 32.67], [-6.81, 5.85, 32.94], [-6.2, 3.23, 31.25], [-4.3, 5.8, 31.29]], "largest_force_eV_per_A": 0.05}, "run_times": ["structure search with the learned potential PET-MAD and D3 (192 atoms): 687 s on 16 vCPUs (AMD EPYC).", "r²SCAN+rVV10 potentials and edges of a bulk crystal in our DFT code (36 atoms): 8 s on 16 vCPUs (AMD EPYC).", "HSE06 band edges of a bulk crystal in our DFT code (36 atoms): 28 s on 60 vCPUs (AMD EPYC).", "r²SCAN+rVV10 relaxation of a slab in our DFT code (192 atoms): 1,750 s on 16 vCPUs (AMD EPYC).", "r²SCAN+rVV10 single point of a slab in our DFT code, 2 runs (192 atoms): 226 to 261 s each on 60 vCPUs (AMD EPYC, Intel Xeon).", "r²SCAN+rVV10 relaxation of a slab in our DFT code, 4 runs (48 to 192 atoms): 61 to 720 s each on 16 vCPUs (AMD EPYC).", "r²SCAN+rVV10 single point of a slab in our DFT code, 3 runs (48 to 144 atoms): 49 to 128 s each on 16 vCPUs (AMD EPYC)."]}